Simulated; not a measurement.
{"reaction": "Ir(CH2CHCH2)(CO)3 + N2O → IrO(CH2CHCH2)(CO)3 + N2", "what": "Oxidation in the gas: N2O gives its O to the metal.", "abbreviations": {"CH2CHCH2": "allyl"}, "about": "One reaction of two uncharged molecules in the gas. The first is a precursor for atomic layer or chemical vapour deposition, a fragment of one or the product of its earlier exchanges, and the other a co-reactant, etchant, by-product or radical that it may meet. Such reactions run where doses overlap, and are only analogues of those on a surface. The reaction was listed by rule, so the same pair may react faster in another way, and its molecules may never have been made. Each is taken as a monomer, though some, such as BH3 and many of Al's, dimerise. Formulas show which atoms are joined, and no multiple bonds.", "method": {"program": "PySCF 2.15.1, in Gaussian basis sets with density fitting. Elements beyond Kr have scalar-relativistic core potentials, and lighter ones no relativity.", "search": "The learned potential OrbMol-v2 searched each molecule's shapes, conformers and spins. It sought the path from random guesses with the bonds half made, and by drawing the free molecules together, and followed each saddle down on both sides. Isomers of one complex are taken to interconvert freely.", "structures": "The lowest few forms of each molecule and the lowest path's saddles were relaxed in ωB97X-D3(BJ), in def2-TZVP with def2-SVP on C and H. So were that path's intermediates, and the reactants' complex and the deepest one where the potential binds them by over 34 kJ/mol, in one whole spin. That functional also gave the harmonic vibrations (by finite differences), the dipoles, the Mayer bond orders and the Hirshfeld charges, whose free atoms are spherical, spin-restricted Hartree–Fock ones.", "energies": "Single points on those structures in def2-TZVPD, with no counterpoise correction. ωB97M-V is the main method, and each molecule has the spin that is lowest in it. Open shells are unrestricted, and so is a singlet saddle, pair's complex or molecule with a partly filled d shell, where ωB97X-D3(BJ) finds that lower. Those states were tested for stability only in that functional, from which the others start. The d⁰ molecules of Cr, Ru and Os were tested too, unless a doubt says otherwise, but are taken as open shells only where all four functionals prefer that by 8 kJ/mol or more, since exact exchange favours it. Other singlet molecules are restricted and untested. r²SCAN has no exact exchange, and usually puts barriers too low. Spin–orbit coupling is left out, but for the levels of free O, OH and halogen atoms, which are from separate first-order PBE0 runs in our DFT code.", "CCSD(T)": "On restricted Hartree–Fock orbitals with a frozen core, in def2-TZVPP, plus MP2's change on going to def2-QZVPP. It isn't extrapolated to a complete basis. Transition metals' outer s and p shells, and the d shells of Ga to Br and In to I, are correlated in these valence bases with no counterpoise correction, which overbinds their saddles and complexes (by up to 26 kJ/mol, or 39%, in a few tests in MP2).", "thermal_terms": "Ideal gases at 1 bar, of rigid rotors with unscaled harmonic vibrations, each in one conformer. The entropy of modes under about 100 cm⁻¹ is damped by Grimme's formula. All the methods share these terms.", "rates": "Transition-state theory from the free reactants over each saddle, with Eckart's tunnelling. That is in series with their meeting, as hard spheres 5 Å across, and with the products' parting, by detailed balance with such a meeting (or for a single product, with its falling apart at kT/h). They're forward rates, in the limit of high pressure, with any complex in a steady state. An error of 10 kJ/mol changes one eightfold at 300 °C. The shared entropies' error can be tenfold too, and isn't in the spread."}, "known_errors": ["Against measurements on small molecules, ωB97M-V missed three of our five marks. Its reaction enthalpies are off by 7 kJ/mol on average (8%) in 27 cases with no transition metal, which passed, and by 20 (24%) in 14 with one, which missed. Its 16 rates of abstraction are off threefold on average, which passed. Its 12 other rates are off twentyfold, and their changes between like cases by 106%, which missed. The worst are its only two of transition metals: Ti(NMe2)4 with NH3 is ten million times too slow, for no known reason, and Fe(CO)4 with H2, which changes spin, 20,000 times too fast. Its 20 activation energies are off by 7 kJ/mol (42%), which missed. In that order CCSD(T), which lacks that Ti case, is off by 6%, 16%, elevenfold, eightfold and 21%. Four more cases have no calculated rate. Nearly all the rates are of silanes and germanes, and none is of Mo, W, Ru, Rh or Ir, nor of an exchange between centres, a silylation, an addition to an oxo or a transfer of O.", "In 47 random cases with a rate, most of them small, a separate search from other random starts gave one over ten times higher in 1 (2%), by 300,000 times, and over ten times lower in 2.", "DFT refines only the potential's lowest saddle for a stage, unless that fails. "], "molecules": {"Ir(CH2CHCH2)(CO)3": {"spin": "singlet", "charges_e": ["Ir +0.07"], "dipole_D": 1.85, "symmetry_number": 1}, "N2O": {"spin": "singlet", "reacting_bonds": ["N–O 1.18 Å, order 1.74"], "charges_e": ["N +0.22"], "dipole_D": 0.16, "symmetry_number": 1}, "IrO(CH2CHCH2)(CO)3": {"spin": "singlet", "reacting_bonds": ["Ir–O 1.83 Å, order 1.37"], "charges_e": ["Ir +0.20"], "dipole_D": 3.56, "symmetry_number": 1}, "N2": {"spin": "singlet", "dipole_D": 0.0, "symmetry_number": 2}}, "reaction_enthalpy_at_298_K_kJ_mol": {"ωB97M-V": -3.3, "PW6B95-D3(BJ)": 13.5, "PBE0-D3(BJ)": 37.8, "r²SCAN-D4": 18.6, "CCSD(T)": -30.2, "range": "68.0 kJ/mol, 329% of their mean size", "signs": "differ"}, "of_which_zero_point_kJ_mol": -9.5, "reaction_entropy_at_298_K_J_mol_K": 20.3, "ωB97M-V_reaction_free_energy_at_1_bar_kJ_mol": {"100 °C": -10.5, "200 °C": -12.0, "300 °C": -13.6, "400 °C": -15.2}, "paths": [{"whole_spin": "singlet", "tries": 736, "path": "The lowest that one search found. A lower one may exist.", "another_search": "Those tries were in two searches, and the other's path is 5.1 powers of ten slower at 300 °C in ωB97M-V.", "stages": [{"saddle_between": "the reactants' complex and an intermediate in which the incoming O or N is bound to a CO's carbon, by descents on the potential, whose saddle is like this one", "imaginary_mode_cm-1": "778i", "enthalpy_over_the_free_reactants_at_298_K_kJ_mol": {"ωB97M-V": 179.0, "PW6B95-D3(BJ)": 184.1, "PBE0-D3(BJ)": 197.2, "r²SCAN-D4": 174.9, "range": "22.3 kJ/mol, 12% of their mean size", "signs": "agree"}, "of_which_zero_point_kJ_mol": -7.9, "entropy_at_298_K_J_mol_K": -128.0, "parting": ["N–O 1.61 Å, order 0.60"], "forming": ["Ir–O 2.51 Å, order 0.24"], "charge_on_the_first_reactants_atoms_e": 0.2, "structure_Å": "Ir 0.00 0.00 0.00; C -1.48 -1.55 -0.50; H -2.45 -1.22 -0.89; H -1.54 -2.28 0.31; C -0.38 -1.59 -1.41; H -0.48 -1.23 -2.43; C 0.90 -1.83 -0.83; H 1.78 -1.72 -1.47; H 1.00 -2.58 -0.04; C 0.17 -0.57 1.86; O 0.27 -0.88 2.96; C -1.27 1.45 0.01; O -2.05 2.28 0.03; C 1.54 1.12 -0.33; O 2.46 1.76 -0.52; N 0.65 2.21 -4.51; N 0.04 1.80 -3.69; O -0.17 1.12 -2.24"}, {"saddle_between": "an intermediate in which the incoming O or N is bound to a CO's carbon and the products' complex, by descents on the potential, whose saddle is like this one", "imaginary_mode_cm-1": "158i", "enthalpy_over_the_free_reactants_at_298_K_kJ_mol": {"ωB97M-V": -8.4, "PW6B95-D3(BJ)": 4.2, "PBE0-D3(BJ)": 27.2, "r²SCAN-D4": 5.5, "range": "35.6 kJ/mol, 314% of their mean size", "signs": "differ"}, "of_which_zero_point_kJ_mol": -8.3, "entropy_at_298_K_J_mol_K": -102.1, "parting": ["N–O 3.14 Å, order 0.00"], "forming": ["Ir–O 1.85 Å, order 1.24"], "other_bonds_between_the_two": ["C–O 3.69 Å, order 0.16", "C–O 2.16 Å, order 0.23"], "charge_on_the_first_reactants_atoms_e": 0.42, "structure_Å": "Ir 0.00 0.00 0.00; C -0.20 -0.03 2.11; H -0.92 -0.80 2.42; H -0.63 0.96 2.32; C 1.10 -0.21 2.82; H 1.49 -1.24 2.87; C 1.83 0.78 3.35; H 1.48 1.82 3.31; H 2.78 0.58 3.85; C -1.85 -0.52 -0.25; O -2.93 -0.83 -0.38; C 0.57 -1.82 0.19; O 0.97 -2.90 0.19; C 1.72 1.01 -0.06; O 2.64 1.65 -0.14; N -2.72 3.44 0.70; N -2.77 2.36 0.87; O -0.21 1.65 -0.80"}], "lowest_complexes_found": [{"what": "an intermediate in which the incoming O or N is bound to a CO's carbon", "enthalpy_over_the_free_reactants_at_298_K_kJ_mol": {"ωB97M-V": -222.7, "PW6B95-D3(BJ)": -212.3, "PBE0-D3(BJ)": -196.8, "r²SCAN-D4": -197.8, "range": "25.9 kJ/mol, 12% of their mean size", "signs": "agree"}, "entropy_at_298_K_J_mol_K": -115.2, "parting": ["N–O 3.33 Å, order 0.00"], "forming": ["Ir–O 2.15 Å, order 0.46"], "other_bonds_between_the_two": ["C–O 1.26 Å, order 1.23"], "charge_on_the_first_reactants_atoms_e": 0.21}, {"what": "an intermediate with both the old and the new bonds, off the path that was found", "enthalpy_over_the_free_reactants_at_298_K_kJ_mol": {"ωB97M-V": 146.5, "PW6B95-D3(BJ)": 164.5, "PBE0-D3(BJ)": 164.0, "r²SCAN-D4": 148.8, "range": "18.0 kJ/mol, 12% of their mean size", "signs": "agree"}, "entropy_at_298_K_J_mol_K": -147.9, "parting": ["N–O 1.40 Å, order 0.95"], "forming": ["Ir–O 2.04 Å, order 0.65"], "other_bonds_between_the_two": ["Ir–N 2.13 Å, order 0.59"], "charge_on_the_first_reactants_atoms_e": 0.56}]}], "rates": {"°C": [100, 200, 300, 400], "log10_rate_constant_cm3_per_molecule_and_s": {"ωB97M-V": [-38.1, -32.7, -29.2, -26.7], "PW6B95-D3(BJ)": [-38.8, -33.3, -29.7, -27.1], "PBE0-D3(BJ)": [-40.6, -34.7, -30.9, -28.1], "r²SCAN-D4": [-37.5, -32.3, -28.8, -26.4], "range": [3.1, 2.4, 2.1, 1.7]}, "ωB97M-V_log10_chance_per_collision": [-28.6, -23.3, -19.9, -17.4], "ωB97M-V_limited_at_300_°C_by": "a saddle", "ωB97M-V_tunnelling_factor_at_the_highest_saddle": [1.5, 1.3, 1.2, 1.1]}, "doubts": ["N2O's saddles are easily missed. In 49 such reactions of carbonyls, half as many tries again raised three rates (6%) by two to six powers of ten, so a far faster path may exist.", "Some of these results are doubtful; see the notes after them."], "notes_on_the_results": {"doubts": ["In ωB97X-D3(BJ) IrO(CH2CHCH2)(CO)3 has a singlet form at least 321 kJ/mol lower, in which a new C–O bond has formed and a ligand has left the Ir, so it may not last.", "At 100 °C and 1 bar a complex's free energy in ωB97M-V is 168 kJ/mol under both the free reactants' and the products'. So once collisions have cooled it the pair can be held there, and the products may come far more slowly than this rate, which counts only free reactants."]}, "run_times": ["search over shapes, conformers and spins, with the learned potential OrbMol-v2, 4 runs (2 to 16 atoms): 12 to 149 s each on 4 vCPUs (AMD EPYC, Intel Xeon).", "ωB97X-D3(BJ) relaxations and vibrations, and single points in four functionals, in PySCF (15 atoms): 1,408 s on 8 vCPUs (AMD EPYC).", "ωB97X-D3(BJ) relaxations and vibrations, and single points in four functionals, in PySCF, 2 runs (2 to 3 atoms): 9 to 39 s each on 4 vCPUs (AMD EPYC).", "ωB97X-D3(BJ) relaxations and vibrations, and single points in four functionals, in PySCF (16 atoms): 3,832 s on 16 vCPUs (AMD EPYC).", "search for a reaction's path, with the learned potential OrbMol-v2, 3 runs (18 atoms): 1,180 to 1,603 s each on 16 vCPUs (AMD EPYC, Intel Xeon).", "ωB97X-D3(BJ) saddle search and vibrations, and single points in four functionals, in PySCF, 5 runs (18 atoms): 1,396 to 9,570 s each on 16 vCPUs (AMD EPYC, Intel Xeon).", "ωB97X-D3(BJ) relaxation of a complex, its vibrations, and single points in four functionals, in PySCF, 2 runs (18 atoms): 1,504 to 1,631 s each on 16 vCPUs (AMD EPYC).", "CCSD(T) in a triple-zeta basis, and MP2 in that and a quadruple-zeta one, in PySCF, 2 runs (15 to 16 atoms): 4,898 to 6,006 s each on 32 vCPUs (AMD EPYC).", "CCSD(T) in a triple-zeta basis, and MP2 in that and a quadruple-zeta one, in PySCF, 2 runs (2 to 3 atoms): 11 to 19 s each on 4 vCPUs (AMD EPYC)."]}